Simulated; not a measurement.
{"series": "Ordered monolayers: R = undecyl; bare Au(111); 5.49 molecules per nm²", "what_changes": "the head", "about": "These values are gathered from the members' own records, and the series may have further members that aren't given here. A pair of members is compared in the methods that have both. The methods disagree on it if two put it in opposite orders, each by more than any stated margin, and it's otherwise too close to tell if one is within that margin. Signs are counted likewise. A percentage is null where the mean size is within the margin. Agreement between methods doesn't show that they're right.", "quantities": [{"quantity": "the energy of the equation, per molecule, in eV", "methods_and_checks": ["Plane-wave PAW DFT in VASP 6.6.1, at 0 K with no vibrations. rev-vdW-DF2 relaxed the structures, and r²SCAN+rVV10, optB88-vdW and BEEF-vdW are single points on those. These calculations missed our marks against measured monolayers, as their changes of work function are off by 69 to 87%, mostly too negative, and their energies are unchecked. A second, harder search of 55 random layers found a packing over 0.1 eV lower for 3 of them, by up to 0.3 eV (16%). It moved their changes of work function, which depend strongly on the packing, by about 0.14 eV (12%) on average, and by up to 1.6 eV."], "members": [{"member": "R–COOH → RCOO* + ½ H₂", "rev-vdW-DF2": -0.64, "r²SCAN+rVV10": -0.78, "optB88-vdW": -1.11, "BEEF-vdW": 0.1}, {"member": "R–SH → RS* + ½ H₂", "rev-vdW-DF2": -1.27, "r²SCAN+rVV10": -1.37, "optB88-vdW": -1.61, "BEEF-vdW": -0.41}], "agreement": {"margin": 0.1, "all methods": {"on_each_member's_sign": {"agree": 1, "disagree": 0, "too_close_to_tell": 1}, "on_each_pair's_order": {"agree": 1, "disagree": 0}}, "r²SCAN+rVV10 against rev-vdW-DF2": {"on_each_member's_sign": {"agree": 2, "disagree": 0}, "on_each_pair's_order": {"agree": 1, "disagree": 0}, "mean_difference": -0.12, "mean_absolute_difference_as_percent_of_the_mean_size": 12.6, "mean_absolute_difference_in_changes_between_members_as_percent_of_their_mean_size": 6.3}, "optB88-vdW against rev-vdW-DF2": {"on_each_member's_sign": {"agree": 2, "disagree": 0}, "on_each_pair's_order": {"agree": 1, "disagree": 0}, "mean_difference": -0.405, "mean_absolute_difference_as_percent_of_the_mean_size": 42.4, "mean_absolute_difference_in_changes_between_members_as_percent_of_their_mean_size": 20.6}, "BEEF-vdW against rev-vdW-DF2": {"on_each_member's_sign": {"agree": 1, "disagree": 0, "too_close_to_tell": 1}, "on_each_pair's_order": {"agree": 1, "disagree": 0}, "mean_difference": 0.8, "mean_absolute_difference_as_percent_of_the_mean_size": 83.8, "mean_absolute_difference_in_changes_between_members_as_percent_of_their_mean_size": 19.0}}}, {"quantity": "the change of work function, in eV", "methods_and_checks": ["Plane-wave PAW DFT in VASP 6.6.1, at 0 K with no vibrations. rev-vdW-DF2 relaxed the structures, and r²SCAN+rVV10, optB88-vdW and BEEF-vdW are single points on those. These calculations missed our marks against measured monolayers, as their changes of work function are off by 69 to 87%, mostly too negative, and their energies are unchecked. A second, harder search of 55 random layers found a packing over 0.1 eV lower for 3 of them, by up to 0.3 eV (16%). It moved their changes of work function, which depend strongly on the packing, by about 0.14 eV (12%) on average, and by up to 1.6 eV."], "members": [{"member": "R–COOH → RCOO* + ½ H₂", "rev-vdW-DF2": -0.95, "r²SCAN+rVV10": -0.79, "optB88-vdW": -0.88, "BEEF-vdW": -0.67}, {"member": "R–SH → RS* + ½ H₂", "rev-vdW-DF2": -1.51, "r²SCAN+rVV10": -1.4, "optB88-vdW": -1.46, "BEEF-vdW": -1.27}], "agreement": {"margin": 0.3, "all methods": {"on_each_member's_sign": {"agree": 2, "disagree": 0}, "on_each_pair's_order": {"agree": 1, "disagree": 0}}, "r²SCAN+rVV10 against rev-vdW-DF2": {"on_each_member's_sign": {"agree": 2, "disagree": 0}, "on_each_pair's_order": {"agree": 1, "disagree": 0}, "mean_difference": 0.135, "mean_absolute_difference_as_percent_of_the_mean_size": 11.0, "mean_absolute_difference_in_changes_between_members_as_percent_of_their_mean_size": 8.9}, "optB88-vdW against rev-vdW-DF2": {"on_each_member's_sign": {"agree": 2, "disagree": 0}, "on_each_pair's_order": {"agree": 1, "disagree": 0}, "mean_difference": 0.06, "mean_absolute_difference_as_percent_of_the_mean_size": 4.9, "mean_absolute_difference_in_changes_between_members_as_percent_of_their_mean_size": 3.6}, "BEEF-vdW against rev-vdW-DF2": {"on_each_member's_sign": {"agree": 2, "disagree": 0}, "on_each_pair's_order": {"agree": 1, "disagree": 0}, "mean_difference": 0.26, "mean_absolute_difference_as_percent_of_the_mean_size": 21.1, "mean_absolute_difference_in_changes_between_members_as_percent_of_their_mean_size": 7.1}}}]}